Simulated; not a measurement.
{"subject": "Diffusion of the Ti vacancy along the Σ17 (410)[001] symmetric tilt boundary of TiN (rock salt)", "series": ["Vacancies, alone or with a guest, diffusing along the Σ17 (410)[001] symmetric tilt boundary of TiN (rock salt), in which the moving element changes", "Diffusion of the Ti vacancy along grain boundaries of TiN (rock salt), in which the boundary changes"], "method": "Plane-wave PAW r²SCAN, at a cutoff of 510 eV, with no spin–orbit coupling, zero-point energy, tunnelling or entropy. The periodic cell has 184 sites and one defect, 8.5 Å from its images. Its size is fixed, as are the atoms at its second boundary, 13.1 Å away. The perfect crystal's cell has 128 sites, and meshes that are about as dense. A learned potential proposed the defect's forms and the hops between them, some of several atoms at once, within about 4.5 Å of the boundary. An optimiser of ours then relaxed on r²SCAN's forces the forms that might be lowest, and the forms and saddles of the lowest routes, aiming at 0.03 eV/Å, on 5 k-points and with a Gaussian smearing of 0.25 eV. Those runs had no spin. Hops in which atoms pass from site to site in a ring round the cell were left out. Each relaxed hop was traced from end to end, in steps that move no atom by more than about 1 Å, so a short one may have no points but its ends and its top. No frequencies were calculated. Each energy is a single point on 29 k-points, with a search for lower electronic states, extrapolated from a smearing of 0.15 eV. There the program solves a few k-points and interpolates to the rest, and the search's trials take a coarser mesh. The other methods are such single points on r²SCAN's deciding structures, on 29 k-points, scaled to their own volume of TiN: PBEsol (480 eV, lengths × 0.9931) and RPBE (480 eV, lengths × 1.01). Lengths, charges and moments are r²SCAN's. A route is a chain of hops that carries the defect on without end, at least partly along the named direction, and its migration barrier is its highest point over that defect's lowest form. Of the host's atoms only Ti was sent from site to site, so forms and routes with antisites weren't sought, though any that turned up count. They could raise or lower the barrier. The clean boundary has the crystal's composition, and a strongly bound defect may mean that a real one doesn't. Each migration barrier counts from the lowest state in its own cell, so where the boundary binds the mover it can have a higher one than the crystal and still carry more.", "known_errors": "In random cases without a gap, a second search, twice as hard and on another potential, changed the easiest direction's value by 0.03 eV on average (2% of the mean value), and by over 0.1 eV in 4 of 32, and the other direction's by 0.02 eV on average (1% of the mean value), and by over 0.1 eV in 3 of 32. In tests, mostly of metals' grain boundaries, a new search in a cell of about twice the area changed the easiest direction's value by 0.15 eV on average (8% of the mean value), and by over 0.1 eV in 7 of 12, and the other direction's by 0.13 eV on average (6% of the mean value), and by over 0.1 eV in 3 of 11. One ordered boundary or interface at 0 K isn't a real one, which is more disordered and has many routes.", "lab_check": "Too few measurements could be compared to pass or fail our migration barriers in conducting compounds. The mean error of r²SCAN was 1.56 eV for 3 loosely measured activation energies of guests in films of TiN (205% of their size, with all of ours too high). Such measurements disagree widely, and a film may have open gaps between its grains.", "clean_boundary": {"method": "r²SCAN", "crystal": "rock salt", "sigma": 17, "disorientation_deg": 28.07, "energy_J_m2": 2.145, "excess_volume_A": 1.28, "work_of_separation_J_m2": 1.64, "roomiest_hole_radius_A": 2.78, "roomiest_hole_radius_in_the_bulk_A": 1.83, "repeat_in_coincidence_cells": 1, "found_by": "A search of 663 trials on interatomic potentials, ranked by the learned PET-MAD, varied the grains' slide, the boundary's number of atoms and its repeat, at the crystal's composition. r²SCAN relaxed the lowest candidates, and this is the lowest of those that ended soundly, or the simplest that ties with it."}, "in_the_perfect_crystal": [{"defect": "the Ti vacancy", "searched": {"PET-MAD": {"starts": 5, "forms": 1, "paths": 2}, "r²SCAN": {"forms": 1, "paths": 1, "further_tops_looked_at": 1}}, "forms": [{"form": "A", "emptiest_Ti_site_before_it_was_emptied": {"neighbours_A": {"N": [2.12, 2.12, 2.12, 2.12, 2.12, 2.12]}, "next_atom_beyond_those_A": 2.99, "Voronoi_volume_A3": 9.5}, "nearest_atom_to_that_site_now_A": 2.18, "over_the_lowest_form_eV": {"r²SCAN": 0.0}}], "main_hops": [{"hop": 1, "between_forms": ["A", "A"], "atoms_that_move_A": [["Ti", 2.84]], "Ti_at_the_top": {"neighbours_A": {"N": [1.86, 1.86, 2.13, 2.13]}, "next_atom_beyond_those_A": 2.47, "Voronoi_volume_A3": 10.8, "Bader_charge_e": 1.8}, "top_over_its_two_ends_eV": {"r²SCAN": [3.87, 3.87]}, "top_over_the_lowest_form_eV": {"r²SCAN": 3.87}}], "lowest_route_in_any_direction": {"hops_in_a_repeat": 1, "repeat_A": 3.0, "highest_hop": 1, "migration_barrier_eV": {"r²SCAN": 3.87, "PBEsol": 4.01, "RPBE": 3.53}}}], "at_the_boundary": [{"defect": "the Ti vacancy", "searched": {"PET-MAD": {"starts": 35, "forms": 11, "paths": 179}, "r²SCAN": {"forms": 9, "paths": 9, "further_tops_looked_at": 21}}, "forms": [{"form": "A", "emptiest_Ti_site_before_it_was_emptied": {"height_A": 3.49, "neighbours_A": {"N": [2.11, 2.12, 2.12, 2.13, 2.14, 2.26]}, "next_atom_beyond_those_A": 2.83, "Voronoi_volume_A3": 9.8}, "nearest_atom_to_that_site_now_A": 2.14, "over_the_lowest_form_eV": {"r²SCAN": 0.0}}, {"form": "B", "emptiest_Ti_site_before_it_was_emptied": {"height_A": 3.99, "neighbours_A": {"N": [2.11, 2.12, 2.12, 2.12, 2.12, 2.21]}, "next_atom_beyond_those_A": 2.87, "Voronoi_volume_A3": 9.6}, "nearest_atom_to_that_site_now_A": 2.14, "over_the_lowest_form_eV": {"r²SCAN": 0.13}}, {"form": "C", "emptiest_Ti_site_before_it_was_emptied": {"height_A": 4.53, "neighbours_A": {"N": [2.08, 2.09, 2.12, 2.12, 2.14, 2.15]}, "next_atom_beyond_those_A": 2.93, "Voronoi_volume_A3": 9.4}, "nearest_atom_to_that_site_now_A": 2.12, "over_the_lowest_form_eV": {"r²SCAN": 0.43}}, {"form": "D", "emptiest_Ti_site_before_it_was_emptied": {"height_A": 2.55, "neighbours_A": {"N": [1.99, 2.02, 2.12, 2.12, 2.15]}, "next_atom_beyond_those_A": 2.87, "Voronoi_volume_A3": 12.9}, "nearest_atom_to_that_site_now_A": 2.08, "over_the_lowest_form_eV": {"r²SCAN": 0.62}}, {"form": "E", "emptiest_Ti_site_before_it_was_emptied": {"height_A": 1.51, "neighbours_A": {"N": [2.02, 2.03, 2.13, 2.13, 2.15]}, "next_atom_beyond_those_A": 2.82, "Voronoi_volume_A3": 10.6}, "nearest_atom_to_that_site_now_A": 2.11, "over_the_lowest_form_eV": {"r²SCAN": 0.75}}, {"form": "F", "emptiest_Ti_site_before_it_was_emptied": {"height_A": 0.98, "neighbours_A": {"N": [1.95, 1.96, 2.09, 2.12, 2.12]}, "next_atom_beyond_those_A": 2.83, "Voronoi_volume_A3": 11.3}, "nearest_atom_to_that_site_now_A": 1.98, "over_the_lowest_form_eV": {"r²SCAN": 0.91}}, {"form": "G", "emptiest_Ti_site_before_it_was_emptied": {"height_A": 0.98, "neighbours_A": {"N": [1.95, 1.96, 2.09, 2.12, 2.12]}, "next_atom_beyond_those_A": 2.83, "Voronoi_volume_A3": 11.3}, "nearest_atom_to_that_site_now_A": 1.98, "over_the_lowest_form_eV": {"r²SCAN": 0.98}}, {"form": "H", "emptiest_Ti_site_before_it_was_emptied": {"height_A": 2.05, "neighbours_A": {"N": [1.98, 2.06, 2.1, 2.12, 2.12]}, "next_atom_beyond_those_A": 2.92, "Voronoi_volume_A3": 12.3}, "nearest_atom_to_that_site_now_A": 2.08, "over_the_lowest_form_eV": {"r²SCAN": 1.04}}, {"form": "I", "emptiest_Ti_site_before_it_was_emptied": {"height_A": 1.51, "neighbours_A": {"N": [2.02, 2.03, 2.13, 2.13, 2.15]}, "next_atom_beyond_those_A": 2.82, "Voronoi_volume_A3": 10.6}, "nearest_atom_to_that_site_now_A": 2.09, "host_atoms_well_off_their_sites": 2, "over_the_lowest_form_eV": {"r²SCAN": 1.76}}], "main_hops": [{"hop": 1, "between_forms": ["E", "E"], "atoms_that_move_A": [["Ti", 3.66]], "Ti_at_the_top": {"height_A": 0.22, "neighbours_A": {"N": [1.97, 2.02, 2.02]}, "next_atom_beyond_those_A": 2.55, "Voronoi_volume_A3": 13.6, "Bader_charge_e": 1.72, "moment_muB": 0.36}, "top_over_its_two_ends_eV": {"r²SCAN": [2.23, 2.23]}, "top_over_the_lowest_form_eV": {"r²SCAN": 2.99}}, {"hop": 2, "between_forms": ["I", "H"], "atoms_that_move_A": [["Ti", 3.37], ["N", 1.24]], "Ti_at_the_top": {"height_A": 0.15, "neighbours_A": {"N": [2.0, 2.01, 2.02]}, "next_atom_beyond_those_A": 2.64, "Voronoi_volume_A3": 15.1, "Bader_charge_e": 1.73, "moment_muB": 0.36}, "top_over_its_two_ends_eV": {"r²SCAN": [1.6, 2.32]}, "top_over_the_lowest_form_eV": {"r²SCAN": 3.36}}, {"hop": 3, "between_forms": ["B", "D"], "atoms_that_move_A": [["Ti", 2.71]], "Ti_at_the_top": {"height_A": 3.15, "neighbours_A": {"N": [1.91, 1.92, 2.1, 2.25]}, "next_atom_beyond_those_A": 2.45, "Voronoi_volume_A3": 11.2, "Bader_charge_e": 1.78}, "top_over_its_two_ends_eV": {"r²SCAN": [3.32, 2.83]}, "top_over_the_lowest_form_eV": {"r²SCAN": 3.44}}, {"hop": 4, "between_forms": ["B", "E"], "atoms_that_move_A": [["Ti", 2.7]], "Ti_at_the_top": {"height_A": 2.76, "neighbours_A": {"N": [1.92, 1.93, 2.11, 2.32]}, "next_atom_beyond_those_A": 2.46, "Voronoi_volume_A3": 11.2, "Bader_charge_e": 1.76}, "top_over_its_two_ends_eV": {"r²SCAN": [3.36, 2.73]}, "top_over_the_lowest_form_eV": {"r²SCAN": 3.49}}, {"hop": 5, "between_forms": ["A", "H"], "atoms_that_move_A": [["Ti", 2.86]], "Ti_at_the_top": {"height_A": 2.61, "neighbours_A": {"N": [1.91, 1.97, 2.06, 2.13]}, "next_atom_beyond_those_A": 2.47, "Voronoi_volume_A3": 11.3, "Bader_charge_e": 1.78}, "top_over_its_two_ends_eV": {"r²SCAN": [3.69, 2.65]}, "top_over_the_lowest_form_eV": {"r²SCAN": 3.69}}], "lowest_route_along_[001]": {"hops_in_a_repeat": 2, "repeat_A": {"[001]": 4.23, "[1-40]": 0.0}, "highest_hop": 1, "migration_barrier_eV": {"r²SCAN": 2.99, "PBEsol": 3.07, "RPBE": 2.84}}, "lowest_route_along_[1-40]": {"hops_in_a_repeat": 8, "repeat_A": {"[001]": 2.12, "[1-40]": 8.72}, "highest_hop": 5, "migration_barrier_eV": {"r²SCAN": 3.69, "PBEsol": 3.71, "RPBE": 3.55}}}], "result": {"in the perfect crystal": {"migration_barrier_eV": {"r²SCAN": 3.87, "PBEsol": 4.01, "RPBE": 3.53}}, "along [001]": {"migration_barrier_eV": {"r²SCAN": 2.99, "PBEsol": 3.07, "RPBE": 2.84}}, "along [1-40]": {"migration_barrier_eV": {"r²SCAN": 3.69, "PBEsol": 3.71, "RPBE": 3.55}}, "segregation_energy_eV_negative_if_bound": {"r²SCAN": -0.6, "PBEsol": -0.56, "RPBE": -0.54}, "easiest_top_over_the_lowest_state_in_the_perfect_crystal_eV": {"r²SCAN": 2.39, "PBEsol": 2.51, "RPBE": 2.31}, "easiest_direction_less_the_perfect_crystal_eV": {"r²SCAN": -0.88, "PBEsol": -0.95, "RPBE": -0.69}, "agreement": "The methods agree on the sign. In r²SCAN, PBEsol and RPBE the migration barrier is lower along the boundary. They span 0.26 eV, or 27% of the largest.", "with_the_segregation_energy_counted": {"about": "That difference plus the segregation energy is the change in the activation energy of the flux that this defect carries, while it's dilute and in equilibrium with the perfect crystal. A strongly bound one soon fills its sites, and then gains less. Another defect may carry more.", "easiest_direction_less_the_perfect_crystal_eV": {"r²SCAN": -1.48, "PBEsol": -1.5, "RPBE": -1.23}, "agreement": "The methods agree on the sign. In r²SCAN, PBEsol and RPBE that flux has a lower activation energy along the boundary. They span 0.27 eV, or 18% of the largest."}, "log10_rates": {"about": "The common logarithm of (kT/h) exp(−E/kT), per second, with that migration barrier as E. The prefactor is assumed, and entropies and correlation are left out, so it may be off by a few powers of ten. It's for a defect that is already there.", "at_100_C": {"easiest direction": {"r²SCAN": -27.5, "PBEsol": -28.6, "RPBE": -25.5, "spread": 3.1}, "perfect crystal": {"r²SCAN": -39.4, "PBEsol": -41.3, "RPBE": -34.8, "spread": 6.5}}, "at_400_C": {"easiest direction": {"r²SCAN": -9.2, "PBEsol": -9.8, "RPBE": -8.1, "spread": 1.7}, "perfect crystal": {"r²SCAN": -15.8, "PBEsol": -16.9, "RPBE": -13.3, "spread": 3.6}}}}, "structures": {"of": "the Ti vacancy, at the boundary, relaxed in r²SCAN", "cell_A": [[8.4644, 0.0, 0.0], [2.1161, 8.7249, 0.0], [0.0, 0.0, 26.163]], "boundary_at_z_A": 13.08, "symbols": "N N N N N N N N N N N N Ti Ti Ti Ti Ti Ti Ti Ti N N N N N N N N N N N N N N N N N N N N N N N N N N N N N N N N N N N N N N N N N N N N N N N N N N N N N N N N N N N N N N N N N N N N N N N N N N N N N N N N Ti Ti Ti Ti Ti Ti Ti Ti Ti Ti Ti Ti Ti Ti Ti Ti Ti Ti Ti Ti Ti Ti Ti Ti Ti Ti Ti Ti Ti Ti Ti Ti Ti Ti Ti Ti Ti Ti Ti Ti Ti Ti Ti Ti Ti Ti Ti Ti Ti Ti Ti Ti Ti Ti Ti Ti Ti Ti Ti Ti Ti Ti Ti Ti Ti Ti Ti Ti Ti Ti Ti Ti Ti Ti Ti Ti Ti Ti Ti Ti Ti Ti Ti", "lowest_form_A": [[1.06, 5.06, 0.97], [3.17, 2.99, 1.31], [1.06, 0.97, 1.86], [3.17, 0.97, 24.3], [1.06, 2.99, 24.85], [-1.06, 5.06, 25.19], [5.29, 5.06, 0.97], [7.41, 2.99, 1.31], [5.29, 0.97, 1.86], [7.41, 0.97, 24.3], [5.29, 2.99, 24.85], [3.17, 5.06, 25.19], [-1.06, 4.93, 0.98], [1.06, 2.97, 1.51], [3.17, 2.97, 24.66], [1.06, 4.93, 25.18], [3.17, 4.93, 0.98], [5.29, 2.97, 1.51], [7.41, 2.97, 24.66], [5.29, 4.93, 25.18], [1.06, 7.73, 2.45], [-1.06, 5.68, 2.94], [1.06, 3.59, 3.42], [3.18, 1.53, 3.98], [-1.06, 8.22, 4.51], [1.06, 6.16, 5.01], [3.17, 4.11, 5.54], [1.06, 2.07, 6.06], [3.17, 0.0, 6.56], [-1.05, 6.67, 7.05], [1.06, 4.61, 7.5], [3.17, 2.58, 8.09], [1.06, 0.51, 8.59], [1.06, 7.24, 9.12], [-1.08, 5.16, 9.67], [1.06, 2.97, 10.21], [3.17, 1.01, 10.65], [-1.06, 7.76, 11.2], [1.06, 5.83, 12.0], [3.16, 3.69, 12.1], [1.06, 3.66, 14.02], [-1.07, 5.73, 14.4], [1.06, 7.76, 14.92], [1.06, 1.0, 15.5], [3.17, 3.05, 15.99], [1.06, 5.13, 16.49], [-1.06, 7.19, 17.03], [3.17, 0.51, 17.57], [1.06, 2.56, 18.08], [-1.06, 4.62, 18.6], [1.06, 6.66, 19.11], [1.06, -0.0, 19.61], [3.17, 2.06, 20.11], [1.06, 4.11, 20.62], [-1.06, 6.16, 21.15], [1.06, 8.21, 21.66], [1.06, 1.53, 22.19], [3.17, 3.59, 22.72], [1.06, 5.68, 23.23], [-1.06, 7.72, 23.72], [5.29, 7.73, 2.45], [3.17, 5.68, 2.94], [5.29, 3.59, 3.45], [7.41, 1.53, 3.98], [3.17, 8.21, 4.51], [5.29, 6.16, 5.02], [7.41, 4.12, 5.54], [5.29, 2.07, 6.06], [7.41, 0.0, 6.56], [3.17, 6.66, 7.05], [5.29, 4.63, 7.56], [7.41, 2.59, 8.08], [5.29, 0.52, 8.6], [5.29, 7.2, 9.13], [3.2, 5.15, 9.67], [5.29, 3.07, 10.16], [7.41, 1.0, 10.65], [3.17, 7.74, 11.21], [5.29, 5.74, 11.76], [7.42, 3.7, 12.1], [5.29, 3.67, 14.04], [3.18, 5.72, 14.4], [5.29, 7.76, 14.93], [5.29, 1.0, 15.51], [7.41, 3.05, 15.99], [5.29, 5.13, 16.51], [3.17, 7.19, 17.04], [7.41, 0.51, 17.57], [5.29, 2.56, 18.08], [3.17, 4.62, 18.6], [5.29, 6.66, 19.12], [5.29, -0.0, 19.61], [7.41, 2.06, 20.11], [5.29, 4.11, 20.62], [3.17, 6.16, 21.15], [5.29, 8.21, 21.66], [5.29, 1.53, 22.19], [7.41, 3.59, 22.72], [5.29, 5.67, 23.23], [3.17, 7.72, 23.72], [3.18, 1.02, 2.05], [-1.06, 7.79, 2.56], [1.06, 5.72, 2.88], [3.18, 3.61, 3.48], [1.06, 1.55, 4.0], [1.06, 8.19, 4.55], [-1.05, 6.14, 4.99], [1.06, 4.11, 5.45], [3.17, 2.07, 6.01], [1.06, 0.0, 6.57], [1.06, 6.64, 7.15], [-1.01, 4.64, 7.68], [1.06, 2.65, 8.12], [3.18, 0.55, 8.56], [-1.0, 7.14, 9.1], [3.1, 3.05, 10.2], [1.05, 0.89, 10.53], [1.05, 7.68, 11.03], [-1.06, 5.76, 11.55], [1.06, 3.9, 12.06], [3.17, 3.8, 14.05], [1.06, 5.77, 14.49], [-1.06, 7.7, 15.11], [3.17, 0.93, 15.62], [1.06, 3.01, 15.93], [-1.04, 5.11, 16.55], [1.06, 7.17, 17.06], [1.06, 0.53, 17.6], [3.17, 2.58, 18.04], [1.06, 4.62, 18.54], [-1.06, 6.67, 19.07], [3.17, -0.0, 19.61], [1.06, 2.05, 20.16], [3.17, 4.1, 20.69], [1.06, 6.14, 21.18], [-1.06, 8.19, 21.63], [3.17, 1.55, 22.17], [1.06, 3.61, 22.67], [-1.06, 5.72, 23.28], [1.06, 7.79, 23.61], [1.06, 1.02, 24.12], [7.4, 1.02, 2.05], [3.18, 7.8, 2.56], [5.29, 5.72, 2.88], [7.4, 3.61, 3.48], [5.29, 1.55, 4.0], [5.29, 8.19, 4.55], [3.17, 6.14, 4.98], [5.29, 4.11, 5.5], [7.41, 2.07, 6.0], [5.29, 0.01, 6.57], [5.29, 6.67, 7.11], [3.13, 4.64, 7.67], [5.29, 2.62, 8.13], [7.4, 0.58, 8.55], [3.11, 7.14, 9.11], [5.29, 5.11, 9.6], [7.48, 3.06, 10.2], [5.29, 0.94, 10.54], [5.29, 7.7, 11.03], [3.17, 5.76, 11.56], [5.29, 3.81, 12.09], [7.41, 3.8, 14.05], [5.29, 5.75, 14.58], [3.18, 7.7, 15.12], [7.41, 0.93, 15.62], [5.29, 3.01, 15.95], [3.16, 5.11, 16.55], [5.29, 7.18, 17.07], [5.29, 0.53, 17.6], [7.4, 2.58, 18.04], [5.29, 4.62, 18.54], [3.17, 6.67, 19.07], [7.41, 0.0, 19.61], [5.29, 2.05, 20.16], [7.41, 4.1, 20.69], [5.29, 6.14, 21.18], [3.17, 8.19, 21.63], [7.41, 1.55, 22.16], [5.29, 3.61, 22.67], [3.17, 5.72, 23.28], [5.29, 7.79, 23.61], [5.29, 1.02, 24.12]], "top_of_the_easiest_route_A": [[1.06, 5.06, 0.97], [3.17, 2.99, 1.31], [1.06, 0.97, 1.86], [3.17, 0.97, 24.3], [1.06, 2.99, 24.85], [-1.06, 5.06, 25.19], [5.29, 5.06, 0.97], [7.41, 2.99, 1.31], [5.29, 0.97, 1.86], [7.41, 0.97, 24.3], [5.29, 2.99, 24.85], [3.17, 5.06, 25.19], [-1.06, 4.93, 0.98], [1.06, 2.97, 1.51], [3.17, 2.97, 24.66], [1.06, 4.93, 25.18], [3.17, 4.93, 0.98], [5.29, 2.97, 1.51], [7.41, 2.97, 24.66], [5.29, 4.93, 25.18], [1.07, 7.73, 2.44], [-1.04, 5.68, 2.93], [1.08, 3.59, 3.44], [3.2, 1.53, 3.98], [-1.03, 8.21, 4.51], [1.09, 6.16, 5.01], [3.21, 4.11, 5.54], [1.1, 2.06, 6.05], [3.22, 0.0, 6.56], [-1.01, 6.67, 7.07], [1.1, 4.62, 7.56], [3.23, 2.56, 8.1], [1.12, 0.52, 8.6], [1.12, 7.2, 9.11], [-1.0, 5.1, 9.56], [1.11, 3.07, 10.17], [3.26, 1.01, 10.68], [-0.9, 7.81, 11.38], [1.16, 5.76, 11.7], [3.19, 3.71, 12.11], [1.03, 3.65, 14.03], [-1.15, 5.77, 14.47], [0.92, 7.79, 14.75], [0.97, 1.01, 15.51], [3.12, 3.09, 15.99], [1.0, 5.11, 16.6], [-1.13, 7.21, 17.05], [3.11, 0.53, 17.57], [1.0, 2.57, 18.08], [-1.1, 4.63, 18.61], [1.01, 6.68, 19.09], [1.01, 0.01, 19.6], [3.13, 2.07, 20.11], [1.02, 4.11, 20.65], [-1.09, 6.17, 21.15], [1.03, 8.22, 21.65], [1.04, 1.54, 22.19], [3.16, 3.6, 22.72], [1.04, 5.68, 23.23], [-1.07, 7.73, 23.72], [5.3, 7.73, 2.45], [3.19, 5.68, 2.93], [5.31, 3.59, 3.44], [7.43, 1.53, 3.96], [3.2, 8.21, 4.51], [5.32, 6.16, 5.02], [7.44, 4.1, 5.51], [5.33, 2.06, 6.05], [7.45, 0.0, 6.55], [3.22, 6.67, 7.05], [5.34, 4.62, 7.57], [7.46, 2.57, 8.07], [5.35, 0.5, 8.62], [5.37, 7.2, 9.16], [3.23, 5.15, 9.66], [5.34, 3.07, 10.18], [7.49, 1.02, 10.61], [3.26, 7.77, 11.21], [5.26, 5.72, 11.75], [7.43, 3.58, 12.14], [5.27, 3.73, 14.06], [3.19, 5.74, 14.4], [5.19, 7.79, 14.94], [5.2, 1.06, 15.51], [7.36, 3.08, 15.99], [5.24, 5.17, 16.5], [3.1, 7.21, 17.0], [7.34, 0.51, 17.54], [5.24, 2.58, 18.07], [3.12, 4.63, 18.6], [5.24, 6.67, 19.12], [5.25, 0.01, 19.61], [7.37, 2.07, 20.11], [5.25, 4.12, 20.63], [3.14, 6.17, 21.14], [5.26, 8.22, 21.66], [5.27, 1.54, 22.19], [7.39, 3.59, 22.72], [5.27, 5.68, 23.23], [3.16, 7.73, 23.72], [3.18, 1.02, 2.05], [-1.05, 7.8, 2.56], [1.08, 5.72, 2.87], [3.19, 3.61, 3.49], [1.08, 1.54, 3.99], [1.08, 8.19, 4.54], [-1.03, 6.15, 4.97], [1.1, 4.11, 5.48], [3.21, 2.05, 6.01], [1.11, 0.0, 6.56], [1.1, 6.67, 7.1], [-1.01, 4.59, 7.54], [1.11, 2.59, 8.12], [3.26, 0.53, 8.59], [-0.99, 7.11, 9.16], [1.04, 5.14, 9.61], [3.22, 3.02, 10.24], [1.14, 0.94, 10.54], [1.15, 7.76, 11.0], [1.02, 3.85, 12.12], [3.11, 3.88, 14.05], [0.22, 6.57, 13.3], [-1.22, 7.8, 15.15], [3.06, 0.97, 15.63], [1.0, 3.1, 15.93], [-1.04, 5.15, 16.56], [0.99, 7.13, 17.01], [0.97, 0.54, 17.58], [3.12, 2.61, 18.05], [1.0, 4.61, 18.62], [-1.11, 6.69, 19.06], [3.12, 0.02, 19.6], [1.02, 2.05, 20.17], [3.14, 4.11, 20.69], [1.03, 6.16, 21.18], [-1.08, 8.2, 21.62], [3.15, 1.55, 22.17], [1.04, 3.62, 22.67], [-1.08, 5.72, 23.29], [1.04, 7.8, 23.61], [1.05, 1.02, 24.12], [7.42, 1.02, 2.04], [3.19, 7.79, 2.55], [5.3, 5.72, 2.87], [7.42, 3.62, 3.5], [5.31, 1.54, 3.99], [5.32, 8.19, 4.54], [3.21, 6.15, 4.98], [5.32, 4.1, 5.48], [7.44, 2.04, 5.99], [5.33, 0.01, 6.56], [5.34, 6.67, 7.12], [3.22, 4.63, 7.62], [5.34, 2.6, 8.13], [7.45, 0.55, 8.55], [3.25, 7.18, 9.1], [5.43, 5.14, 9.62], [7.46, 3.08, 10.24], [5.37, 0.94, 10.57], [5.42, 7.68, 11.1], [3.23, 5.78, 11.57], [5.36, 3.86, 12.11], [7.43, 3.85, 14.05], [5.24, 5.78, 14.58], [3.1, 7.69, 15.07], [7.36, 0.96, 15.59], [5.24, 3.04, 15.93], [3.03, 5.15, 16.55], [5.2, 7.19, 17.07], [5.25, 0.56, 17.6], [7.35, 2.6, 18.04], [5.25, 4.63, 18.55], [3.13, 6.68, 19.04], [7.36, 0.02, 19.6], [5.25, 2.06, 20.15], [7.37, 4.11, 20.68], [5.26, 6.15, 21.18], [3.14, 8.2, 21.62], [7.38, 1.55, 22.17], [5.27, 3.62, 22.67], [3.16, 5.72, 23.29], [5.28, 7.8, 23.61], [5.28, 1.03, 24.12]]}, "run_times": ["search for forms and paths on the learned potential PET-MAD (183 atoms): 1,050 s on 16 vCPUs (Intel Xeon).", "r²SCAN relaxations of forms, paths and saddles in the DFT code, 14 runs (183 atoms): 25 to 199 s each on one H100.", "force constants on the learned potential PET-MAD, from which DFT's optimiser starts, 9 runs (183 atoms): 42 to 130 s each on 8 vCPUs (AMD EPYC, Intel Xeon).", "search for forms and paths on the learned potential PET-MAD, 11 runs (127 to 183 atoms): 3 to 1,336 s each on 8 vCPUs (AMD EPYC, Intel Xeon).", "r²SCAN single point, with a search for lower electronic states, in the DFT code, 15 runs (183 to 184 atoms): 51 to 106 s each on one H100.", "PBEsol stresses of the perfect crystal, for its lattice, in the DFT code (2 atoms): 5 s on 16 vCPUs (AMD EPYC).", "PBEsol single point, with a search for lower electronic states, in the DFT code, 4 runs (183 to 184 atoms): 27 to 42 s each on one H100.", "RPBE stresses of the perfect crystal, for its lattice, in the DFT code (2 atoms): 5 s on 16 vCPUs (AMD EPYC).", "RPBE single point, with a search for lower electronic states, in the DFT code, 4 runs (183 to 184 atoms): 29 to 41 s each on one H100.", "r²SCAN relaxations of forms, paths and saddles in the DFT code, 2 runs (127 atoms): 527 to 565 s each on 8 vCPUs (AMD EPYC).", "r²SCAN single point, with a search for lower electronic states, in the DFT code, 3 runs (127 to 128 atoms): 272 to 316 s each on 16 vCPUs (AMD EPYC).", "PBEsol single point, with a search for lower electronic states, in the DFT code, 2 runs (127 atoms): 18 to 22 s each on one H200.", "RPBE single point, with a search for lower electronic states, in the DFT code, 2 runs (127 atoms): 20 to 22 s each on one H200.", "PBEsol single point, with a search for lower electronic states, in the DFT code (128 atoms): 151 s on 16 vCPUs (AMD EPYC).", "RPBE single point, with a search for lower electronic states, in the DFT code (128 atoms): 141 s on 16 vCPUs (AMD EPYC)."]}